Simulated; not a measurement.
{"material": "amorphous Si₃₂La₂₈Al₂₄Mg₁₆ oxide", "family": "silicate, aluminate and oxynitride glasses", "design": {"Al": 24, "Mg": 16, "Sr": 0, "La": 28, "Y": 0, "Sc": 0, "Ta": 0, "Ti": 0, "nitrogen": 0}, "nominal_atomic_percent": {"Si": 12.4, "La": 10.85, "Al": 9.3, "Mg": 6.2, "O": 61.24}, "method": "One small cell of this glass, which a learned potential quenched from the melt. r²SCAN in the DFT code relaxed the atoms without spin, in a cell whose volume the potential had set, and HSE06 was run on the result. A gap lies between a cell's highest filled and lowest empty levels at Γ, so tail and defect states count. The formation energy is from the elements' crystals and O₂ and N₂ molecules, with no correction. The quench is many orders of magnitude faster than any real melt's, and the glass has no hydrogen or pores, so a deposited film may be denser or lighter. This composition may crystallise or unmix when it is really melted.", "check_against_measurements": "None of these values has been checked against measurements.", "atoms_in_the_cell": {"Al": 8, "La": 8, "Mg": 5, "O": 49, "Si": 10}, "shows_crystalline_order": false, "formation_energy_ev_per_atom": -3.221, "r2scan_gap_ev": 4.502, "hse06_gap_ev": 5.561, "relaxation": {"converged": true, "steps": 8, "energy_change_ev": -0.124, "largest_force_left_ev_per_angstrom": 0.019}, "structure_from_the_learned_potential": {"cubic_cell_side_angstrom": 10.292, "positions_angstrom": {"Al": [[3.942, 8.505, 4.674], [8.155, 7.877, 0.693], [6.718, 9.505, 5.699], [1.329, 4.249, 1.458], [2.235, 1.529, 0.419], [9.962, 10.105, 1.787], [2.792, 6.984, 7.706], [3.193, 6.707, 0.666]], "La": [[0.949, 9.483, 8.963], [9.006, 2.352, 10.186], [8.047, 5.837, 4.57], [0.929, 7.494, 3.094], [3.165, 3.753, 8.533], [4.269, 0.148, 7.704], [3.888, 5.305, 4.751], [5.492, 3.541, 1.876]], "Mg": [[6.506, 0.107, 1.043], [9.965, 9.922, 5.13], [7.8, 5.507, 8.54], [0.609, 4.697, 6.628], [4.146, 1.287, 4.269]], "O": [[2.14, 5.759, 1.794], [0.607, 3.216, 2.671], [9.004, 0.48, 8.839], [7.889, 3.948, 1.346], [6.172, 1.405, 3.11], [5.175, 3.935, 9.86], [8.343, 6.255, 0.033], [2.545, 5.308, 6.796], [4.808, 6.398, 1.255], [1.056, 2.894, 7.298], [0.743, 0.158, 6.76], [5.006, 7.474, 3.746], [2.641, 8.386, 1.224], [2.527, 1.152, 9.032], [6.536, 1.728, 10.214], [5.148, 9.159, 1.505], [0.611, 0.873, 0.732], [10.062, 4.41, 4.889], [4.087, 3.271, 3.737], [6.237, 5.444, 3.088], [9.754, 8.609, 0.889], [9.393, 5.929, 2.498], [7.202, 7.67, 2.139], [7.565, 3.552, 8.653], [3.002, 8.682, 8.337], [9.702, 7.842, 5.38], [2.549, 7.38, 4.629], [0.514, 1.825, 4.928], [5.01, 9.84, 5.409], [2.969, 6.144, 9.309], [3.428, 0.802, 1.395], [2.979, 1.438, 6.018], [8.555, 2.516, 3.863], [9.211, 5.832, 7.087], [5.978, 5.38, 5.916], [0.265, 9.675, 3.322], [6.898, 7.765, 5.765], [10.218, 4.502, 0.385], [6.857, 9.951, 7.419], [7.921, 0.074, 4.703], [8.994, 8.392, 7.947], [8.353, 0.602, 2.019], [6.404, 6.747, 8.188], [2.384, 3.262, 0.49], [3.374, 9.741, 3.489], [4.328, 7.357, 6.514], [0.994, 7.357, 7.541], [5.178, 2.34, 7.895], [7.345, 9.084, 9.951]], "Si": [[1.388, 1.607, 6.338], [7.722, 1.166, 3.472], [5.782, 6.932, 2.432], [3.655, 9.557, 1.876], [7.978, 9.573, 8.523], [9.797, 7.36, 6.93], [6.14, 2.872, 9.083], [5.891, 6.817, 6.702], [8.915, 5.178, 1.144], [10.12, 3.029, 4.054]]}}, "structure_relaxed_by_dft": {"cubic_cell_side_angstrom": 10.292, "positions_angstrom": {"Al": [[3.944, 8.479, 4.704], [8.156, 7.879, 0.709], [6.716, 9.529, 5.685], [1.355, 4.254, 1.439], [2.246, 1.508, 0.417], [9.991, 10.099, 1.783], [2.78, 6.971, 7.688], [3.23, 6.698, 0.661]], "La": [[0.952, 9.453, 8.974], [9.017, 2.358, 10.131], [8.029, 5.856, 4.576], [0.952, 7.486, 3.083], [3.183, 3.726, 8.51], [4.304, 0.13, 7.746], [3.905, 5.282, 4.73], [5.491, 3.535, 1.875]], "Mg": [[6.49, 0.138, 1.082], [9.981, 9.915, 5.128], [7.717, 5.549, 8.557], [0.583, 4.714, 6.665], [3.998, 1.293, 4.304]], "O": [[2.188, 5.745, 1.8], [0.659, 3.256, 2.694], [9.011, 0.461, 8.846], [7.906, 3.924, 1.312], [6.228, 1.4, 3.002], [5.177, 3.934, 9.864], [8.332, 6.25, 0.046], [2.547, 5.295, 6.801], [4.85, 6.389, 1.233], [1.009, 2.905, 7.332], [0.713, 0.168, 6.759], [4.98, 7.456, 3.731], [2.672, 8.37, 1.249], [2.542, 1.109, 9.03], [6.549, 1.718, 10.172], [5.166, 9.152, 1.543], [0.624, 0.846, 0.7], [10.059, 4.417, 4.915], [4.076, 3.233, 3.715], [6.233, 5.431, 3.102], [9.763, 8.588, 0.911], [9.385, 5.899, 2.506], [7.222, 7.658, 2.178], [7.555, 3.584, 8.645], [2.981, 8.68, 8.298], [9.689, 7.846, 5.396], [2.527, 7.373, 4.64], [0.535, 1.847, 4.933], [5.007, 9.872, 5.408], [2.966, 6.151, 9.305], [3.449, 0.781, 1.387], [2.946, 1.489, 6.079], [8.593, 2.52, 3.82], [9.153, 5.847, 7.094], [5.991, 5.404, 5.932], [0.283, 9.686, 3.325], [6.892, 7.788, 5.759], [10.231, 4.509, 0.375], [6.874, 9.956, 7.413], [7.927, 0.094, 4.677], [8.98, 8.377, 7.972], [8.395, 0.601, 1.984], [6.328, 6.791, 8.198], [2.381, 3.238, 0.471], [3.356, 9.726, 3.509], [4.325, 7.396, 6.469], [0.968, 7.326, 7.535], [5.179, 2.361, 7.886], [7.333, 9.083, 9.961]], "Si": [[1.348, 1.622, 6.376], [7.757, 1.173, 3.424], [5.786, 6.928, 2.432], [3.673, 9.547, 1.905], [7.975, 9.568, 8.536], [9.766, 7.357, 6.944], [6.139, 2.889, 9.072], [5.874, 6.85, 6.696], [8.923, 5.167, 1.143], [10.149, 3.049, 4.06]]}}, "run_times": ["a learned potential's quench at 7 K/ps in LAMMPS, 4 melts to a run, 4 runs (397 to 400 atoms): 4,216 to 4,366 s each on 4 vCPUs (AMD EPYC).", "a learned potential's quench of 6 small cells in LAMMPS (80 atoms): 255 s on 4 vCPUs (AMD EPYC).", "r²SCAN relaxation, 6 runs (80 atoms): 41 to 71 s each on 16 vCPUs (AMD EPYC, Intel Xeon).", "r²SCAN single point, 6 runs (80 atoms): 6 to 23 s each on 16 vCPUs (AMD EPYC, Intel Xeon).", "HSE06 single point, 6 runs (80 atoms): 13 to 46 s each on 16 vCPUs (AMD EPYC, Intel Xeon)."]}